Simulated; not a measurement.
{"formula": "Zr5Ga2Se2", "space_group": "Cmce", "property": "Bader charges", "method": {"name": "r²SCAN, with Bader's analysis of the density", "program": "our DFT code", "known_error": "In our tests on over 100 crystals, our DFT code's and VASP's mean charges of an element differed by 0.01 e in the median, and by about 0.3 e at most, in perchlorates, where our DFT code's match a calculation with all the electrons."}, "notes": ["Sites are numbered by element in the order of the structure's list, and are given only where an element's atoms differ by 0.05 e or more.", "A Bader charge is not an oxidation state: in a salt it's usually smaller, and in an alloy it also counts how the atoms share the space.", "Our own script averages the atoms' charges, and gives any maximum of the density on a bond between two like atoms of a non-metal or metalloid to those atoms.", "Electrons between the atoms, as in an electride, count as an atom's unless the density has a maximum there."], "values": {"mean_charges_e": {"Zr": 1.23, "Ga": -1.55, "Se": -1.53}, "charges_of_unlike_sites_e": {"Zr1": 1.05, "Zr2": 1.28}, "mean_basin_volumes_Å3": {"Zr": 16.4, "Ga": 22.0, "Se": 25.5}}, "structure": {"cell": {"a": 13.705, "b": 7.226, "c": 7.148}, "sites": [["Zr", "4a", 0, 0, 0], ["Zr", "16g", 0.1355, 0.1675, 0.3338], ["Ga", "8f", 0, 0.1277, 0.6273], ["Se", "8d", 0.2015, 0, 0]], "relaxed_in": "r²SCAN", "starting_structure": "a guess, made by putting other elements into another crystal's structure, and relaxing or resizing it with learned potentials"}, "ground_state": {"method": "r²SCAN", "program": "our DFT code", "energy_above_hull_meV_per_atom": 7, "magnetic_order": "none"}, "run_times": {"this_property": ["Our DFT code, r²SCAN single point with Bader charges (18 atoms, 256 k-points): 25 s on 16 vCPUs (AMD EPYC)."]}}